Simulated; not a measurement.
{"property": "how strain changes a point defect's energies", "host": "4H-SiC", "formula": "SiC", "defect": "B on a site of C paired with F on a site of C", "symbol": "B_C–F_C", "method": "Plane-wave PAW DFT, in a supercell of 160 sites with one k-point away from Γ, Gaussian smearing of 0.01 eV and no symmetry, at 0 K and without vibrations, dispersion or spin–orbit coupling. Each charge starts from its own lowest site, structure and spin, which a search of many sites, rebonded shapes and random moves had found in r²SCAN and HSE06, without strain and with an older build. HSE06 relaxed the atoms to 0.005 eV/Å without strain, and to 0.01 at each strain of the series. DD-r²SCAN and r²SCAN each moved the atoms again, without strain. Each method has its own lattice and elastic constants, and its cutoff's middle is 510 eV in HSE06, 570 eV in DD-r²SCAN and 570 eV in r²SCAN. DD-r²SCAN is a dielectric-dependent global hybrid on r²SCAN, whose 15.1% of exact exchange is the inverse of r²SCAN's optical permittivity. G₀W₀ gives only the slope of the host's gap, on r²SCAN's orbitals and lattice and among 6×6×2 k-points. Each relaxed cell was searched for lower electronic states. A strained one starts from the unstrained structure and magnetic order, so another form may come lower under strain. Dipoles come from the stress less the perfect supercell's, averaged over the defect's own symmetry. Charged formation energies have Kumagai and Oba's correction, with r²SCAN's static permittivity and its slope in the strain. Their dipoles take the band edge's own slope, in place of the program's estimated offset.", "known_error": "Against measurements, and as a share of their mean size, HSE06 missed the volumes of 12 dopants in Si, Ge, GaAs and diamond by 20% on average, the pressure shifts of 16 levels in Si, Ge, GaAs and InP by 19%, and the traceless dipoles of 6 defects in Si and diamond by 26%, with every clear sign right. Most of those levels' shifts are largely the band's own. No other host was checked, and so no oxide or nitride.", "definitions": "Strain and stress are positive in tension. The conventional cell's a lies along x and its b in the plane of x and y, and tensors are listed as xx, yy, zz, yz, xz and xy. The elastic dipole is minus the formation energy's slope in the strain, with the atoms' chemical potentials fixed. The relaxation volume is that energy's slope in the pressure, where 1 Å³ is 6.24 meV/GPa. It's the crystal's change of volume at a fixed number of sites. An atom's listed neighbours are only its nearest, and may leave out bonds that are over about a tenth longer. A charged defect's values depend on where its electrons go, and have the Fermi level tied to the valence band's top unless they name the conduction band. Where a strain splits either edge, dipoles and slopes take its mean, while the series takes the highest valence state and the lowest conduction one. Under biaxial strain the crystal is a film on the named plane with a free face, and under uniaxial stress a bar along the named direction with free sides, both by linear elasticity. Slopes are for the printed orientation under each equivalent plane or direction. The series takes at each sign the one that lowers the energy most, as if the defect could turn. Each charge is oriented and turned by itself, so the difference of two charges' printed slopes needn't be a level's. The values hold only for the printed form and its copies under the host's symmetry. Any form on an unlike site or along an unlike bond (basal instead of along c, or the reverse) wasn't strained, though it can lie close in energy and have slopes of the other sign.", "notes": [], "host_crystal": {"space_group": "P6_3mc", "a_b_c_Å": {"HSE06": [3.073, 3.073, 10.056], "DD-r²SCAN": [3.069, 3.069, 10.048], "r²SCAN": [3.078, 3.078, 10.077]}, "volume_per_atom_Å3": {"HSE06": 10.28, "DD-r²SCAN": 10.25, "r²SCAN": 10.33}, "bulk_modulus_GPa": {"HSE06": 232, "DD-r²SCAN": 235, "r²SCAN": 227}, "elastic_constants_in_HSE06_GPa": {"C11": 528, "C12": 115, "C13": 57, "C33": 577, "C44": 171, "C66": 207}, "band_gap_eV": {"HSE06": 3.15, "DD-r²SCAN": 3.51, "r²SCAN": 2.61}, "gap_under_pressure_meV_per_GPa": {"HSE06": 2.3, "DD-r²SCAN": 3.0, "r²SCAN": 2.3, "G₀W₀": 4.4}, "dipole_to_add_per_unit_charge_for_the_conduction_band_in_HSE06_eV": [-2.6, -2.6, 6.8, 0.0, 0.0, 0.0]}, "states": [{"charge": 2, "net_spin_μB": 0, "structure_in_HSE06": {"point_group_within_0.1_Å": "m", "in_words": "One F has 1 Si at 1.81 Å, and lies 0.30 Å from a site of C, which in the perfect crystal has 4 neighbours at a mean 1.88 Å. One B has 4 Si at 1.84 to 1.97 Å, and lies on a site of C, which in the perfect crystal has 4 neighbours at a mean 1.88 Å. The host's other largest moves are Si by 0.36 Å, Si by 0.34 Å and Si by 0.33 Å.", "nearest_atoms_Å": ["B 0.78 -0.45 1.40", "F -0.78 0.45 -1.40", "Si -0.71 0.41 -3.21", "Si 1.13 -0.65 -0.40", "Si 0.85 1.34 2.04", "Si -0.74 -1.41 2.04", "Si 2.40 -1.38 2.02", "Si -0.70 2.49 -0.38", "Si -2.52 -0.64 -0.38"]}, "Bader_charges_and_volumes_in_HSE06": "F -0.93 e and 11.6 Å³; B -2.81 e and 17.5 Å³; the perfect host's C -2.86 e and 16.3 Å³; the perfect host's Si +2.86 e and 4.3 Å³", "elastic_dipole_eV": {"HSE06": [18.3, 17.5, 4.2, 0.9, -1.6, -0.7], "DD-r²SCAN": [18.4, 17.5, 4.3, 1.0, -1.7, -0.7], "r²SCAN": [18.4, 17.6, 4.4, 1.0, -1.7, -0.7]}, "relaxation_volume_Å3": {"HSE06": 9.2, "DD-r²SCAN": 9.1, "r²SCAN": 9.5}, "relaxation_volume_with_the_Fermi_level_at_the_conduction_band_Å3": {"HSE06": 9.9, "DD-r²SCAN": 10.1, "r²SCAN": 10.2}, "slopes_of_the_formation_energy": {"meV_per_%_of_biaxial_strain": {"(0 0 1)": {"HSE06": -349, "DD-r²SCAN": -351, "r²SCAN": -353}}, "meV_per_%_of_strain_under_uniaxial_stress": {"[1 0 0], [0 1 0]": {"HSE06": -143, "DD-r²SCAN": -145, "r²SCAN": -146}, "[1 1 0]": {"HSE06": -128, "DD-r²SCAN": -130, "r²SCAN": -132}}}}, {"charge": 0, "net_spin_μB": 0, "structure_in_HSE06": {"point_group_within_0.1_Å": "1", "in_words": "One B has 4 Si at 1.92 to 1.97 Å, and lies 0.18 Å from a site of C, which in the perfect crystal has 4 neighbours at a mean 1.88 Å. One F lies between the sites, with 2 Si at 1.78 Å. A site of C, which in the perfect crystal has 4 neighbours at a mean 1.88 Å, is empty, with 2 Si at 1.87 to 1.89 Å and 2 Si at 2.14 to 2.21 Å from its middle. The host's other largest moves are Si by 0.33 Å.", "nearest_atoms_Å": ["F 0.07 1.08 -0.36", "B -0.76 -1.80 0.19", "Si 0.60 0.76 -2.03", "Si -1.09 1.73 0.81", "Si 0.89 -0.98 0.92", "Si 2.27 1.42 0.91", "Si -0.84 -1.92 -1.73", "Si -2.40 -1.02 0.82", "Si -0.81 -3.66 0.81"]}, "Bader_charges_and_volumes_in_HSE06": "B -2.67 e and 17.3 Å³; F -1.00 e and 9.9 Å³", "elastic_dipole_eV": {"HSE06": [17.1, 3.0, 18.1, -2.2, 5.0, -10.4], "DD-r²SCAN": [17.6, 3.1, 18.4, -2.3, 5.2, -10.8], "r²SCAN": [17.2, 3.4, 18.3, -2.2, 4.9, -10.3]}, "relaxation_volume_Å3": {"HSE06": 8.8, "DD-r²SCAN": 8.9, "r²SCAN": 9.2}, "slopes_of_the_formation_energy": {"meV_per_%_of_biaxial_strain": {"(0 0 1)": {"HSE06": -165, "DD-r²SCAN": -173, "r²SCAN": -173}}, "meV_per_%_of_strain_under_uniaxial_stress": {"[1 0 0]": {"HSE06": -150, "DD-r²SCAN": -156, "r²SCAN": -152}, "[1 1 0]": {"HSE06": 86, "DD-r²SCAN": 87, "r²SCAN": 79}, "[0 1 0]": {"HSE06": -132, "DD-r²SCAN": -138, "r²SCAN": -135}}}}], "levels": [{"transition": "(+2/0)", "notes": ["These charges' lowest forms are different centres, on unlike sites, along unlike axes or with their parts exchanged. So this level and its shifts hold only if the defect can move from one to the other."], "above_the_valence_band_eV": {"HSE06": 1.45, "DD-r²SCAN": 1.58, "r²SCAN": 1.06}, "growth_of_its_distance_from_the_valence_band_meV_per_GPa": {"HSE06": -1, "DD-r²SCAN": -1, "r²SCAN": -1}, "growth_of_its_distance_from_the_conduction_band_meV_per_GPa": {"HSE06": 3, "DD-r²SCAN": 4, "r²SCAN": 3}}], "agreement_of_the_methods": "Each of the defect's volumes and slopes has 3 methods. Of the 10 that aren't close to zero, they agree on every sign, and their range is a median 4% of the largest size.", "series_in_HSE06": {"hydrostatic_pressure": {"volume_change_%": [-1.5, 0.0, 1.5], "pressure_GPa": [3.6, 0.0, -3.38], "band_gap_eV": [3.153, 3.146, 3.138], "charge_+2": {"change_in_formation_energy_meV": [200, 0, -202], "the_same_at_the_conduction_band_meV": [214, 0, -218], "mean_distance_from_F_to_its_1_nearest_Si_Å": [1.832, 1.814, 1.798], "mean_distance_from_B_to_its_4_nearest_Si_Å": [1.898, 1.908, 1.918]}, "charge_0": {"change_in_formation_energy_meV": [190, 0, -192], "mean_distance_from_B_to_its_4_nearest_Si_Å": [1.937, 1.947, 1.956], "mean_distance_from_F_to_its_2_nearest_Si_Å": [1.772, 1.779, 1.787]}, "(+2/0)_between_different_centres_above_the_valence_band_eV": [1.448, 1.452, 1.457]}, "biaxial_strain_on_(0 0 1)": {"strain_%": [-2.0, -1.0, 0.0, 1.0, 2.0], "stress_GPa": [-13.7, -6.58, 0.0, 6.06, 11.62], "volume_change_per_unit_strain": 1.8, "band_gap_eV": [2.986, 3.073, 3.146, 3.145, 3.042], "rise_of_the_valence_top_beyond_its_mean_slope_meV": [13, 3, 0, 64, 161], "charge_+2": {"change_in_formation_energy_meV": [690, 348, 0, -233, -416], "the_same_at_the_conduction_band_meV": [370, 202, 0, -236, -624], "mean_distance_from_F_to_its_1_nearest_Si_Å": [1.86, 1.835, 1.814, 1.796, 1.78], "mean_distance_from_B_to_its_4_nearest_Si_Å": [1.882, 1.895, 1.908, 1.921, 1.935]}, "charge_0": {"change_in_formation_energy_meV": [251, 147, 0, -182, -394], "mean_distance_from_B_to_its_4_nearest_Si_Å": [1.924, 1.936, 1.947, 1.957, 1.967], "mean_distance_from_F_to_its_2_nearest_Si_Å": [1.778, 1.777, 1.779, 1.784, 1.79]}, "(+2/0)_between_different_centres_above_the_valence_band_eV": [1.233, 1.352, 1.452, 1.478, 1.463]}, "uniaxial_stress_along_[1 0 0]_unless_another_is_named": {"strain_%": [-1.0, 0.0, 1.0], "stress_GPa": [-5.12, 0.0, 4.87], "volume_change_per_unit_strain": 0.71, "band_gap_eV": [3.04, 3.146, 3.069], "rise_of_the_valence_top_beyond_its_mean_slope_meV": [55, 0, 50], "charge_+2": {"direction": ["[1 1 0]", null, "[1 0 0]"], "change_in_formation_energy_meV": [231, 0, -52], "the_same_at_the_conduction_band_meV": [19, 0, -206], "mean_distance_from_F_to_its_1_nearest_Si_Å": [1.833, 1.814, 1.811], "mean_distance_from_B_to_its_4_nearest_Si_Å": [1.903, 1.908, 1.913]}, "charge_0": {"direction": ["[1 1 0]", null, "[1 0 0]"], "change_in_formation_energy_meV": [-96, 0, -155], "mean_distance_from_B_to_its_4_nearest_Si_Å": [1.945, 1.947, 1.953], "mean_distance_from_F_to_its_2_nearest_Si_Å": [1.779, 1.779, 1.781]}, "(+2/0)_between_different_centres_above_the_valence_band_eV": [1.289, 1.452, 1.401]}}, "run_times": ["HSE06 relaxation and search for lower states of the perfect supercell, in the DFT code (160 atoms): 21 s on one H100.", "HSE06 relaxation and search for lower states, in the DFT code, 2 runs (160 atoms): 22 to 23 s each on one H200.", "HSE06 relaxations and searches for lower states under strain of the perfect supercell, in the DFT code, 4 runs (160 atoms): 33 to 60 s each on one H200.", "HSE06 relaxations and searches for lower states under strain, in the DFT code (160 atoms): 142 s on one H100.", "HSE06 relaxations and searches for lower states under strain, in the DFT code (160 atoms): 150 s on one H200.", "DD-r²SCAN relaxation and search for lower states of the perfect supercell, in the DFT code (160 atoms): 26 s on one H100.", "DD-r²SCAN relaxation and search for lower states, in the DFT code, 2 runs (160 atoms): 27 to 36 s each on one H200.", "r²SCAN relaxation and search for lower states of the perfect supercell, in the DFT code (160 atoms): 89 s on 8 vCPUs (AMD EPYC).", "r²SCAN relaxation and search for lower states, in the DFT code, 2 runs (160 atoms): 166 to 168 s each on 8 vCPUs (Intel Xeon)."]}